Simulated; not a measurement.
{"material": "amorphous Si₇₆La₁₈Y₆ oxide", "family": "silicate, aluminate and oxynitride glasses", "design": {"Al": 0, "Mg": 0, "Sr": 0, "La": 18, "Y": 6, "Sc": 0, "Ta": 0, "Ti": 0, "nitrogen": 0}, "nominal_atomic_percent": {"Si": 26.39, "La": 6.25, "Y": 2.08, "O": 65.28}, "method": "One small cell of this glass, which a learned potential quenched from the melt. r²SCAN in the DFT code relaxed the atoms without spin, in a cell whose volume the potential had set, and HSE06 was run on the result. A gap lies between a cell's highest filled and lowest empty levels at Γ, so tail and defect states count. The formation energy is from the elements' crystals and O₂ and N₂ molecules, with no correction. The quench is many orders of magnitude faster than any real melt's, and the glass has no hydrogen or pores, so a deposited film may be denser or lighter. This composition may crystallise or unmix when it is really melted.", "check_against_measurements": "None of these values has been checked against measurements.", "atoms_in_the_cell": {"La": 5, "O": 51, "Si": 21, "Y": 1}, "shows_crystalline_order": false, "formation_energy_ev_per_atom": -3.098, "r2scan_gap_ev": 4.725, "hse06_gap_ev": 5.964, "relaxation": {"converged": true, "steps": 11, "energy_change_ev": -0.128, "largest_force_left_ev_per_angstrom": 0.055}, "structure_from_the_learned_potential": {"cubic_cell_side_angstrom": 10.524, "positions_angstrom": {"La": [[2.036, 10.267, 4.192], [5.489, 7.423, 4.321], [4.636, 4.862, 0.795], [9.024, 2.574, 6.094], [6.572, 6.148, 7.971]], "O": [[9.548, 8.361, 5.26], [6.527, 9.224, 3.761], [6.491, 8.879, 1.168], [7.292, 1.79, 8.688], [0.692, 1.816, 4.736], [5.215, 0.965, 7.269], [4.273, 2.252, 0.95], [3.367, 1.989, 8.872], [0.462, 9.962, 1.258], [7.871, 6.639, 1.569], [1.965, 8.269, 3.214], [8.916, 0.339, 6.191], [6.154, 4.105, 9.593], [0.799, 9.772, 6.611], [9.637, 1.72, 1.3], [7.992, 7.793, 9.752], [1.537, 6.099, 1.688], [7.484, 6.769, 5.838], [5.214, 3.182, 3.021], [3.189, 4.818, 7.255], [6.66, 5.252, 3.321], [8.696, 3.443, 10.145], [4.89, 7.266, 6.903], [3.069, 10.129, 7.854], [8.518, 10.118, 2.217], [9.109, 6.146, 3.866], [8.953, 10.263, 10.128], [6.97, 9.752, 8.396], [3.7, 0.927, 3.247], [2.513, 3.845, 4.875], [4.045, 6.73, 2.369], [3.126, 6.409, 5.257], [2.716, 4.787, 10.27], [9.317, 8.811, 7.851], [0.403, 5.875, 9.693], [7.244, 3.092, 4.811], [5.058, 4.651, 5.25], [1.079, 9.33, 9.304], [0.489, 3.861, 0.877], [3.582, 8.918, 5.407], [2.694, 0.317, 0.27], [5.228, 0.469, 9.848], [0.736, 3.325, 6.85], [7.934, 4.12, 7.712], [6.158, 0.821, 2.17], [10.043, 5.991, 6.373], [8.724, 4.13, 2.14], [2.56, 8.28, 0.695], [2.199, 7.704, 7.454], [5.807, 6.673, 10.325], [2.833, 1.656, 6.236]], "Si": [[3.863, 1.256, 10.247], [1.268, 5.201, 0.343], [9.528, 3.289, 0.98], [6.984, 7.497, 0.498], [9.676, 9.491, 6.413], [1.707, 9.568, 0.273], [4.82, 1.688, 2.436], [3.613, 1.098, 7.516], [1.733, 9.247, 7.848], [6.08, 3.934, 4.176], [3.478, 4.861, 5.697], [3.438, 7.636, 6.342], [2.544, 7.332, 2.065], [8.356, 9.224, 9.059], [6.184, 0.624, 8.542], [1.657, 2.686, 5.67], [8.192, 5.536, 2.711], [9.06, 6.785, 5.395], [7.483, 3.37, 9.081], [9.518, 0.139, 1.085], [6.913, 9.914, 2.38]], "Y": [[1.086, 5.398, 7.745]]}}, "structure_relaxed_by_dft": {"cubic_cell_side_angstrom": 10.524, "positions_angstrom": {"La": [[2.023, 10.262, 4.205], [5.497, 7.447, 4.332], [4.759, 4.847, 0.884], [9.054, 2.576, 6.029], [6.547, 6.102, 7.966]], "O": [[9.509, 8.377, 5.244], [6.554, 9.246, 3.74], [6.48, 8.922, 1.135], [7.308, 1.797, 8.653], [0.681, 1.845, 4.75], [5.199, 0.98, 7.277], [4.267, 2.229, 0.973], [3.36, 1.996, 8.894], [0.474, 9.997, 1.235], [7.788, 6.65, 1.562], [1.94, 8.291, 3.232], [8.934, 0.341, 6.2], [6.22, 4.115, 9.589], [0.782, 9.746, 6.622], [9.602, 1.728, 1.308], [7.995, 7.802, 9.758], [1.438, 6.123, 1.745], [7.463, 6.764, 5.833], [5.173, 3.142, 3.068], [3.208, 4.808, 7.27], [6.605, 5.236, 3.27], [8.771, 3.441, 10.08], [4.892, 7.255, 6.892], [3.052, 10.153, 7.869], [8.541, 10.093, 2.199], [9.052, 6.138, 3.847], [8.959, 10.288, 10.103], [6.972, 9.769, 8.395], [3.734, 0.839, 3.222], [2.528, 3.842, 4.887], [4.0, 6.71, 2.381], [3.096, 6.403, 5.266], [2.814, 4.764, 10.493], [9.291, 8.782, 7.837], [0.524, 5.788, 9.691], [7.253, 3.134, 4.786], [5.056, 4.671, 5.244], [1.086, 9.293, 9.309], [0.52, 3.829, 0.917], [3.587, 8.919, 5.419], [2.728, 0.271, 0.263], [5.246, 0.511, 9.843], [0.73, 3.351, 6.854], [7.97, 4.117, 7.677], [6.208, 0.852, 2.158], [10.029, 6.011, 6.337], [8.696, 4.158, 2.074], [2.524, 8.242, 0.72], [2.211, 7.705, 7.459], [5.781, 6.705, 10.298], [2.812, 1.667, 6.254]], "Si": [[3.865, 1.257, 10.255], [1.319, 5.176, 0.42], [9.541, 3.303, 0.958], [6.949, 7.529, 0.476], [9.659, 9.484, 6.411], [1.715, 9.54, 0.273], [4.825, 1.655, 2.446], [3.599, 1.119, 7.531], [1.734, 9.239, 7.846], [6.064, 3.939, 4.176], [3.479, 4.865, 5.712], [3.43, 7.624, 6.337], [2.498, 7.315, 2.106], [8.35, 9.224, 9.055], [6.188, 0.644, 8.53], [1.65, 2.71, 5.682], [8.14, 5.541, 2.682], [9.031, 6.794, 5.37], [7.532, 3.371, 9.042], [9.523, 0.144, 1.065], [6.929, 9.925, 2.361]], "Y": [[1.075, 5.41, 7.703]]}}, "run_times": ["a learned potential's quench at 7 K/ps in LAMMPS, 4 melts to a run, 4 runs (398 to 400 atoms): 4,195 to 4,269 s each on 4 vCPUs (AMD EPYC).", "a learned potential's quench of 6 small cells in LAMMPS (78 atoms): 276 s on 4 vCPUs (AMD EPYC).", "r²SCAN relaxation, 6 runs (78 to 83 atoms): 32 to 57 s each on 16 vCPUs (AMD EPYC, Intel Xeon).", "r²SCAN single point, 6 runs (78 to 83 atoms): 6 to 10 s each on 16 vCPUs (AMD EPYC, Intel Xeon).", "HSE06 single point, 6 runs (78 to 83 atoms): 13 to 20 s each on 16 vCPUs (AMD EPYC, Intel Xeon)."]}